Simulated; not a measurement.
{"property": "nucleation of a metal on a surface: a small cluster, flat against heaped", "metal": "Nb", "atoms": 2, "substrate": "monolayer MoS₂", "series": ["Nb clusters on monolayer MoS₂, by the number of atoms", "Clusters of 2 atoms on monolayer MoS₂, by the metal", "Clusters of 2 Nb atoms, by the substrate"], "slab": "It's one free-standing layer. Its cell has 48 atoms.", "method": "Plane-wave PAW DFT, with a dipole correction, a 2×2 k-mesh and 0.03 eV of Gaussian smearing, from which the energies are extrapolated to none. r²SCAN+rVV10 (cutoff 450 eV) chose the structures. PBEsol (420 eV) and rev-vdW-DF2 (420 eV) relaxed those again wherever they give a value, with no wider search. Each of these has its own lattice constant. HSE06+D3(BJ) (420 eV) gives single points on r²SCAN+rVV10's structures. In the DFT code each final energy had a search for lower electronic states with collinear spins, which doesn't try every magnetic order. There is no spin–orbit, zero-point or thermal term, and no vibrations were calculated. The free atom is in each method's lowest state, which needn't be the real atom's.", "search": "The learned potentials PET-MAD-S v1.6.0 and PET-OMat-S v1.0.0 (with D3) and a third one relaxed 350 random, grown and altered starts, and any that split or came within 4.3 Å of its periodic image was dropped. r²SCAN+rVV10 at 450 eV on a 1×1 k-mesh shifted off Γ began to relax 13 of their low structures, and went on with 7, of which 3 had the full settings. A potential also chose some of the relaxations' steps, but every structure here ends on DFT's own forces (at most 0.06 eV/Å, or 0.08 in the other relaxed methods).", "definitions": "A cluster is heaped if an atom sits on top of others, or stands over 1.2 Å above one and clearly further from the slab, so an upright one counts. Any other is called flat, and can be tilted, puckered or even three-dimensional. Either may be a saddle. One under which a bond of the slab has parted counts apart, as reacted. Reactions, alloying and defects weren't searched for. But for their difference, the energies are of the lower of flat and heaped, and a positive binding is a gain.", "known_errors": "This method missed our own marks against measurements. In r²SCAN+rVV10, dimers' binding on metals had a median error of 47% (0.09 eV; always guessing the measured median gives 34%), too strong in 6 of 14, with the right sign in 10 of 11 changes over 0.1 eV. Lone atoms' binding, nearly all on metals, had a median error of 26% (0.53 eV; always guessing the measured median gives 15%), too strong in 21 of 26, with the right sign in 48 of 62 changes over 0.1 eV. Whether the flat cluster of six is the lower gave the observed wetting in 50 of 59 pairs, and wrongly said 'wets' in 9 and 'does not wet' in 0, while guessing that metals alone are wetted gets 50. No nitride, silica or passivated face was among these. A search of twice the effort from another seed, on 25 random pairs of this sort, ended over 0.1 eV lower for 8 of 129 structures and as much higher for 1 (by at most 1.2 eV, or 11% of that one's binding against free atoms). It found 6 forms that the first hadn't, and missed 3. With a denser mesh (and a metal one layer thicker) or a wider sheet, the binding per atom of 12 clusters of four against free atoms moved by at most 0.09 eV (2%). Heaped less flat moved by at most 0.11 eV (10% of its mean size), but for one case whose new search missed the lowest heap, by 2.0 eV.", "doubts": ["Some of these results are doubtful; see the notes after them."], "energies_eV": {"heaped less flat, for the whole cluster (positive if flat is lower)": {"r²SCAN+rVV10": 1.89, "rev-vdW-DF2": 1.82, "HSE06+D3(BJ)": 2.02}, "binding per atom, against lone adatoms": {"r²SCAN+rVV10": 0.9, "HSE06+D3(BJ)": 0.88}, "binding of the last atom, against a lone adatom": {"r²SCAN+rVV10": 1.8, "HSE06+D3(BJ)": 1.76}, "energy per atom over the bulk metal": {"r²SCAN+rVV10": 3.23, "PBEsol": 3.2, "rev-vdW-DF2": 3.15}, "binding per atom, against free atoms": {"r²SCAN+rVV10": 3.53, "PBEsol": 4.51, "rev-vdW-DF2": 4.19, "HSE06+D3(BJ)": 3.73}}, "agreement_on_the_sign": {"heaped less flat, for the whole cluster (positive if flat is lower)": "all 3 methods agree", "binding per atom, against lone adatoms": "all 4 methods agree"}, "changes_of_form": ["In PBEsol the heaped cluster became flat.", "Of the heaped structures that r²SCAN+rVV10 followed, 5 became flat. So the one that is given may be barely stable, or a saddle."], "structures_in_r²SCAN+rVV10": {"surface_cell_ang": [[12.69, 0.0], [6.34, 10.99]], "flat": {"shape": "a line", "raised_atoms": 0, "distances_between_neighbours_ang": [2.43], "each_atom's_nearest_in_the_slab_ang": ["S 2.28, S 2.38", "S 2.28, S 2.38"], "heights_over_the_clean_slab's_highest_atom_but_H_ang": [1.51, 1.51], "largest_move_of_a_slab_atom_but_H_ang": 1.0, "bader_charge_e": 1.82, "atoms'_Hirshfeld_moments_muB": [0.0, 0.0], "moment_of_the_cell_muB": 0.0, "highest_filled_and_lowest_empty_level_on_the_mesh_from_the_vacuum_eV": [-4.2, -3.48], "binding_within_the_cluster_lifted_off_and_frozen_eV": 2.73, "binding_of_that_frozen_cluster_to_the_slab_eV": 4.33, "distance_to_its_periodic_image_ang": 10.3, "atoms_from_its_middle_ang": ["Nb 0.61 -1.05 0.00", "Nb -0.61 1.05 0.00"], "nearest_slab_atoms_ang": ["S -1.52 -0.88 -0.78", "S 2.30 -0.44 -1.55", "S 0.77 2.21 -1.55", "S 0.67 -3.26 -1.49", "S -2.48 2.21 -1.49", "Mo 0.72 -1.44 -3.06", "Mo -0.89 1.34 -3.06"]}, "heaped": {"shape": "a line", "raised_atoms": 1, "distances_between_neighbours_ang": [2.04], "each_atom's_nearest_in_the_slab_ang": ["S 4.01", "S 2.59, S 2.59, S 2.72"], "heights_over_the_clean_slab's_highest_atom_but_H_ang": [3.68, 1.9], "largest_move_of_a_slab_atom_but_H_ang": 0.08, "bader_charge_e": 0.67, "atoms'_Hirshfeld_moments_muB": [2.0, 0.2], "moment_of_the_cell_muB": 2.0, "highest_filled_and_lowest_empty_level_on_the_mesh_from_the_vacuum_eV": [-4.02, -3.76], "binding_within_the_cluster_lifted_off_and_frozen_eV": 3.59, "binding_of_that_frozen_cluster_to_the_slab_eV": 1.59, "distance_to_its_periodic_image_ang": 12.0, "atoms_from_its_middle_ang": ["Nb 0.00 -0.49 0.89", "Nb 0.00 0.49 -0.89"], "nearest_slab_atoms_ang": ["S -1.55 -0.32 -2.80", "S 1.55 -0.32 -2.80", "S 0.00 2.44 -2.78"]}}, "states_in_HSE06+D3(BJ)": {"flat": {"moment_of_the_cell_muB": 0.0, "highest_filled_and_lowest_empty_level_on_the_mesh_from_the_vacuum_eV": [-4.32, -3.2]}, "heaped": {"moment_of_the_cell_muB": 2.0, "highest_filled_and_lowest_empty_level_on_the_mesh_from_the_vacuum_eV": [-3.96, -3.44]}, "clean slab": {"band_edges_from_the_vacuum_on_a_3x3_mesh_through_Gamma_eV": [-6.38, -4.23]}, "D3's_part_of_heaped_less_flat_which_can_jump_with_coordination_eV": 0.36}, "lone_adatom": {"binding_against_the_free_atom_eV": {"HSE06+D3(BJ)": 2.85}, "in_r²SCAN+rVV10": {"each_atom's_nearest_in_the_slab_ang": ["S 2.37, S 2.37, S 2.37"], "heights_over_the_clean_slab's_highest_atom_but_H_ang": [1.44], "largest_move_of_a_slab_atom_but_H_ang": 0.16, "bader_charge_e": 1.1, "atoms'_Hirshfeld_moments_muB": [2.6], "moment_of_the_cell_muB": 5.0, "highest_filled_and_lowest_empty_level_on_the_mesh_from_the_vacuum_eV": [-4.23, -3.46]}}, "free_atom's_unpaired_electrons": {"r²SCAN+rVV10": 5.0, "PBEsol": 5.0, "rev-vdW-DF2": 5.0, "HSE06+D3(BJ)": 5.0}, "bulk_metal_cohesive_energy_eV": {"r²SCAN+rVV10": 6.76, "PBEsol": 7.7, "rev-vdW-DF2": 7.34}, "clean_slab_in_r²SCAN+rVV10": {"band_edges_from_the_vacuum_on_a_3x3_mesh_through_Gamma_eV": [-6.16, -4.39]}, "notes_on_the_results": {"doubts": ["The program questioned the state or energy of the heaped cluster in PBEsol (reoriented_spins), the free atom in PBEsol (fractionally_occupied_shell) and the free atom in rev-vdW-DF2 (fractionally_occupied_shell)."]}, "run_times": ["relaxations with a learned potential, and not DFT, 6 runs (49 to 50 atoms): 1 to 11 s each on one shared H100.", "search for a cluster's structures on the learned potential PET-MAD-S v1.6.0, 2 runs (49 to 50 atoms): 102 to 219 s each on 8 vCPUs (AMD EPYC).", "search for a cluster's structures on the learned potential PET-OMat-S v1.0.0, 2 runs (49 to 50 atoms): 84 to 170 s each on 8 vCPUs (AMD EPYC).", "r²SCAN+rVV10 points of a first look at a cluster, in the DFT code, 8 runs (49 to 50 atoms): 109 to 462 s each on 8 vCPUs (AMD EPYC, AMD EPYC 9755, Intel Xeon).", "r²SCAN+rVV10 points of a first look at a cluster (first steps chosen on PET-MAD-S v1.6.0, corrected to them), in the DFT code, 5 runs (49 to 50 atoms): 121 to 377 s each on 8 vCPUs (AMD EPYC, AMD EPYC 9755, Intel Xeon).", "r²SCAN+rVV10 points of a first look at a cluster (first steps chosen on PET-OMat-S v1.0.0, corrected to them), in the DFT code, 7 runs (49 to 50 atoms): 110 to 448 s each on 8 vCPUs (AMD EPYC, AMD EPYC 9755, Intel Xeon).", "r²SCAN+rVV10 points that relax a cluster (first steps chosen on PET-OMat-S v1.0.0, corrected to them), in the DFT code, 4 runs (50 atoms): 511 to 1,712 s each on 8 vCPUs (AMD EPYC, AMD EPYC 9755, Intel Xeon).", "r²SCAN+rVV10 points that relax a cluster (first steps chosen on PET-MAD-S v1.6.0, corrected to them), in the DFT code, 2 runs (49 to 50 atoms): 100 to 936 s each on 8 vCPUs (Intel Xeon).", "r²SCAN+rVV10 points that relax a cluster, in the DFT code, 3 runs (49 to 50 atoms): 64 to 159 s each on 8 vCPUs (AMD EPYC, AMD EPYC 9755, Intel Xeon).", "r²SCAN+rVV10 points that relax a cluster, with the search for lower states, in the DFT code, 3 runs (49 to 50 atoms): 184 to 722 s each on 16 vCPUs (AMD EPYC, Intel Xeon).", "r²SCAN+rVV10 points that relax a cluster, with the search for lower states (first steps chosen on PET-OMat-S v1.0.0, corrected to them), in the DFT code (50 atoms): 2,395 s on 16 vCPUs (Intel Xeon).", "PBEsol points that relax a cluster, with the search for lower states, in the DFT code, 3 runs (49 to 50 atoms): 84 to 353 s each on 16 vCPUs (AMD EPYC, AMD EPYC 9755).", "rev-vdW-DF2 points that relax a cluster, with the search for lower states, in the DFT code, 3 runs (49 to 50 atoms): 93 to 347 s each on 16 vCPUs (AMD EPYC, Intel Xeon).", "HSE06+D3(BJ) single point of a cluster on its slab, with the search for lower states, in the DFT code, 3 runs (49 to 50 atoms): 1,331 to 1,497 s each on 32 vCPUs (AMD EPYC, AMD EPYC 9755, Intel Xeon).", "r²SCAN+rVV10 single points of a cluster lifted off its slab, with the search for lower states, in the DFT code, 2 runs (2 atoms): 297 to 461 s each on 8 vCPUs (Intel Xeon).", "r²SCAN+rVV10 scan of a sheet's lattice constant in the DFT code (3 atoms): 13 s on 8 vCPUs (AMD EPYC).", "r²SCAN+rVV10 relaxation of a clean slab (48 atoms): 125 s on 16 vCPUs (AMD EPYC).", "test of whether clusters break a slab's bonds, on the learned potential PET-MAD-S v1.6.0 (52 atoms): 116 s on 4 vCPUs (AMD EPYC).", "test of whether clusters break a slab's bonds, on the learned potential PET-OMat-S v1.0.0 (52 atoms): 97 s on 4 vCPUs (AMD EPYC).", "drawing of a cluster's random starts, 14 runs (49 to 54 atoms): 2 to 4 s each on 4 vCPUs (AMD EPYC).", "PBEsol scan of a sheet's lattice constant in the DFT code (3 atoms): 12 s on 8 vCPUs (AMD EPYC).", "PBEsol relaxation of a clean slab, 2 runs (48 atoms): 7 to 36 s each on 16 vCPUs (AMD EPYC).", "rev-vdW-DF2 scan of a sheet's lattice constant in the DFT code (3 atoms): 16 s on 8 vCPUs (AMD EPYC).", "rev-vdW-DF2 relaxation of a clean slab, 2 runs (48 atoms): 13 to 48 s each on 16 vCPUs (AMD EPYC).", "r²SCAN+rVV10 single point of a clean slab, with the search for lower states, in the DFT code (48 atoms): 108 s on 16 vCPUs (AMD EPYC).", "r²SCAN+rVV10 states of a free atom in the DFT code (1 atoms): 89 s on 8 vCPUs (AMD EPYC).", "r²SCAN+rVV10 relaxation of a bulk metal in the DFT code (1 atoms): 10 s on 8 vCPUs (AMD EPYC).", "r²SCAN+rVV10 single point of a clean slab, for its band edges, in the DFT code (48 atoms): 11 s on one H200.", "PBEsol single point of a clean slab, with the search for lower states, in the DFT code (48 atoms): 35 s on 16 vCPUs (AMD EPYC).", "PBEsol states of a free atom in the DFT code (1 atoms): 28 s on 8 vCPUs (AMD EPYC).", "PBEsol relaxation of a bulk metal in the DFT code (1 atoms): 8 s on 8 vCPUs (AMD EPYC).", "rev-vdW-DF2 single point of a clean slab, with the search for lower states, in the DFT code (48 atoms): 43 s on 16 vCPUs (AMD EPYC).", "rev-vdW-DF2 states of a free atom in the DFT code (1 atoms): 267 s on 8 vCPUs (AMD EPYC).", "rev-vdW-DF2 relaxation of a bulk metal in the DFT code (1 atoms): 9 s on 8 vCPUs (AMD EPYC).", "HSE06+D3(BJ) single point of a clean slab, with the search for lower states, in the DFT code (48 atoms): 298 s on 32 vCPUs (AMD EPYC).", "HSE06+D3(BJ) states of a free atom in the DFT code (1 atoms): 329 s on 8 vCPUs (AMD EPYC 9755).", "HSE06+D3(BJ) single point of a clean slab, for its band edges, in the DFT code (48 atoms): 9 s on one H200."]}